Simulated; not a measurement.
{"material": "Fm-3m Cu(100) on C2/c LuNbO₄(010)", "family": "metals on semiconductors and insulators", "design": {"substrate": "LuNbO4", "film": "Cu", "fit": 1}, "method": "One abrupt interface between two stoichiometric slabs in vacuum, at 0 K, with the film strained to the substrate. Indices are on the axes of each space group's standard setting. Each crystal was relaxed beforehand in r²SCAN+rVV10 in VASP. The learned potential PET-MAD ranked its faces and endings, and with D3 chose the arrangement, and but for magnetic metals and some other magnets set the film's thinning and inner displacements and each slab's far face, which DFT holds as they are. r²SCAN+rVV10 in our DFT code (PAW, 480 eV, dipole correction) relaxed up to 6 Å on each side of the interface, and the same atoms of each slab alone, for up to three pairs of endings. The values are those of the pair with the highest work of separation less the cost of its two cuts, which is the potential's less what the bare slabs gain in DFT. Band edges are those of the unstrained bulk crystals in HSE06, plus any spin–orbit shift from r²SCAN in VASP, lined up by the atoms' potentials in each slab's middle, and followed to the interface along any field there.", "check_against_measurements": {"summary": "The barriers were compared with published measurements on 249 pairs, whatever face was measured and with a pair's two barriers related by its measured gap, and were 0.45 eV off for electrons and 0.53 for holes (root mean square), with the largest misses on wide gaps. Their differences between two substrates under one metal beat predicting none, though for electrons only narrowly without the gaps of over 5 eV, but those between two metals on one substrate didn't: they were 0.44 eV off against 0.38, though 70% of those measured at 0.2 eV or more had the right sign. The works were compared with those of 62 pairs, mostly from liquid drops on ceramics or glass and then raised by 28% (the median by which the solid metals' calculated surface energies exceed their liquids' measured surface tensions), and were 0.76 J/m² too high on average, most of all on nitrides, SiC and diamond, and their differences were worse than predicting none (1.04 against 0.54 J/m²). The dipole is unchecked. Where two metals' barriers were calculated to differ by 0.65 eV or more, the measured difference was typically a third of that, so a ranking of metals is the calculation's, and may not hold in real contacts. The 25 electron barriers that were calculated at 0.6 eV or less, with 1.5 eV or more for holes, were 0.5 eV too low on average. About a fifth of the library was added after this comparison: most of its magnets, ordered alloys and semimetals, every crystal of over 24 atoms, and those with Pr, Nd or a noble gas. Eleven electron barriers with those metals, seven of them Cr's, were then 0.77 eV off, or 0.43 without Cr on BN, which was 2.2 eV too low. Three more were stopped unfinished.", "properties": {"electron barrier": {"bar": "missed, with an error in a change of substrate of 0.63 eV, against a bar of 0.40 and 1.31 for predicting no change", "least_change_taken_as_resolved": "0.65 eV"}, "hole barrier": {"bar": "missed, with an error in a change of substrate of 0.80 eV, against a bar of 0.40 and 1.71 for predicting no change", "least_change_taken_as_resolved": "0.8 eV"}}, "failed": {"a barrier's change between two metals on one substrate": "an error of 0.44 eV, against a bar of 0.40 and 0.38 for predicting no change", "work of separation": "an error in a change of 1.04 J/m², against a bar of 0.45 and 0.54 for predicting no change"}}, "warnings": ["The 4f electrons of Lu are held in the core, as for a trivalent atom, by pslibrary's PAW files with an added f projector that was set by agreement with VASP.", "Nothing tests how far the two crystals would react in time, or whether this interface could be grown. Other faces, endings or oxygen contents can give very different values."], "caution": "Some of these results are doubtful; see the notes after them.", "substrate": {"formula": "LuNbO4", "space_group": "C2/c", "lattice_lengths_A": [6.954, 10.71, 5.019], "face": "(010)", "cells_in_the_ending": 1, "outer_planes_before_relaxing": "O₂, LuNb at 1.0 Å, O₂ at 1.9 Å, O₂ at 2.6 Å", "on_the_relaxed_bare_face": "each element's outermost atom lies at a depth of 0.0 Å for O, 1.0 Å for Lu and 1.0 Å for Nb", "hse06_gap_eV": 5.2, "r2scan_rvv10_gap_without_spin_orbit_coupling_eV": 4.1, "spin_orbit_coupling_included": true, "bare_ionisation_energy_eV": 8.66, "bare_electron_affinity_eV": 3.46}, "film": {"formula": "Cu", "space_group": "Fm-3m", "lattice_lengths_A": [3.569, 3.569, 3.569], "face": "(100)", "cells_in_the_ending": 1, "outer_planes_before_relaxing": "Cu, Cu at 1.8 Å", "note": "The lattice lengths are the unstrained crystal's, and the bare levels the strained film's.", "bare_work_function_eV": 4.61}, "fit": "4 cells of Cu(100) on 1 of LuNbO₄(010), with [01-1] along [001], in 25.9 Å² and 76 atoms; the film is strained by +4.5% and −2.9% in the plane and −0.4% along its normal", "values": {"electron_barrier_eV": 0.58, "hole_barrier_eV": 4.62, "work_of_separation_J_per_m2": 0.83, "shortest_distance_across_A": 2.05, "interface_dipole_eV": 0.57}, "standard_errors": {}, "definitions": {"electron_barrier_eV": "The substrate's conduction edge less the Fermi level.", "hole_barrier_eV": "The Fermi level less the substrate's valence edge.", "work_of_separation_J_per_m2": "The energy to part the interface into two relaxed slabs, with the film still strained.", "shortest_distance_across_A": "The shortest distance between an atom of the substrate and one of the film.", "interface_dipole_eV": "How far joining raises the film's levels against the substrate's, from where a common vacuum level puts them."}, "search": ["the learned potential PET-MAD, with D3's dispersion, relaxed 32 placings, and has a work of separation of 1.17 J/m² for this one", "LuNbO₄ ends, before relaxing and in one cell of its face, in O₂, LuNb at 1.0 Å, O₂ at 1.9 Å, O₂ at 2.6 Å"], "other_endings": [], "bonding": "shortest distance across 2.05 Å (Cu–O, the film's atom first); contacts within 1.17 times their covalent radii and 0.7 Å of both atoms' shortest: Cu–O 7.7 per nm² at 2.05 Å, Cu–Lu 7.7 per nm² at 3.55–3.56 Å", "structure": {"cell_A": [[5.019, 0.0, 0.0], [0.346, 5.151, 0.0], [0.0, 0.0, 48.0]], "symbols": "O O Lu Nb O O O O Nb Lu O O O O Lu Nb O O O O Nb Lu O O O O Lu Nb O O O O Nb Lu O O O O Lu Nb O O O O Nb Lu O O Cu Cu Cu Cu Cu Cu Cu Cu Cu Cu Cu Cu Cu Cu Cu Cu Cu Cu Cu Cu Cu Cu Cu Cu Cu Cu Cu Cu", "substrate_atoms": 48, "positions_from_the_learned_potential_A": [[5.15, 4.06, 7.41], [2.73, 1.11, 7.4], [1.42, 2.58, 8.4], [3.76, 0.01, 8.44], [2.89, 3.91, 9.27], [4.99, 1.25, 9.28], [2.43, 1.31, 10.08], [0.43, 3.85, 10.08], [1.26, 0.0, 10.86], [3.94, 2.58, 11.09], [5.07, 0.86, 11.97], [2.81, 4.29, 11.97], [2.64, 1.71, 12.81], [5.24, 3.44, 12.81], [3.76, -0.0, 13.72], [1.43, 2.58, 13.92], [0.28, 1.28, 14.76], [2.57, 3.87, 14.76], [5.08, 3.87, 15.44], [2.79, 1.28, 15.44], [3.94, 2.58, 16.27], [1.25, -0.0, 16.47], [2.73, 3.44, 17.38], [0.13, 1.71, 17.38], [0.3, 4.28, 18.17], [2.55, 0.87, 18.17], [1.43, 2.58, 19.08], [3.76, -0.0, 19.28], [2.96, 3.86, 20.11], [4.91, 1.29, 20.11], [2.4, 1.29, 20.79], [0.45, 3.86, 20.79], [1.25, 0.0, 21.63], [3.94, 2.58, 21.83], [5.06, 0.87, 22.74], [2.81, 4.28, 22.74], [2.63, 1.71, 23.59], [5.24, 3.44, 23.59], [4.11, 5.15, 24.42], [1.43, 2.58, 24.68], [0.21, 1.31, 25.5], [2.64, 3.83, 25.51], [5.18, 3.84, 26.25], [2.69, 1.3, 26.25], [3.94, 2.57, 26.98], [1.6, 5.15, 27.19], [2.92, 3.63, 28.12], [4.95, 1.51, 28.12], [2.77, 3.85, 40.6], [3.93, 2.56, 38.89], [2.77, 3.85, 37.12], [3.93, 2.56, 35.37], [2.77, 3.85, 33.62], [3.93, 2.56, 31.86], [2.73, 3.89, 30.08], [5.27, 3.85, 40.6], [1.42, 2.56, 38.89], [5.28, 3.85, 37.12], [1.42, 2.56, 35.37], [5.28, 3.85, 33.64], [1.42, 2.56, 31.87], [5.27, 3.85, 30.19], [2.59, 1.27, 40.6], [4.11, 5.14, 38.89], [2.59, 1.28, 37.12], [4.11, 5.14, 35.37], [2.59, 1.28, 33.64], [4.11, 5.14, 31.88], [2.6, 1.27, 30.19], [5.1, 1.27, 40.6], [1.6, 5.14, 38.89], [5.1, 1.28, 37.12], [1.6, 5.14, 35.37], [5.1, 1.28, 33.62], [1.6, 5.14, 31.86], [0.11, 1.24, 30.08]], "relaxed_positions_A": [[5.15, 4.06, 7.41], [2.73, 1.11, 7.4], [1.42, 2.58, 8.4], [3.76, 0.01, 8.44], [2.89, 3.91, 9.27], [4.99, 1.25, 9.28], [2.43, 1.31, 10.08], [0.43, 3.85, 10.08], [1.26, 0.0, 10.86], [3.94, 2.58, 11.09], [5.07, 0.86, 11.97], [2.81, 4.29, 11.97], [2.64, 1.71, 12.81], [5.24, 3.44, 12.81], [3.76, 0.0, 13.72], [1.43, 2.58, 13.92], [0.28, 1.28, 14.76], [2.57, 3.87, 14.76], [5.08, 3.87, 15.44], [2.79, 1.28, 15.44], [3.94, 2.58, 16.27], [1.25, 0.0, 16.47], [2.73, 3.44, 17.38], [0.13, 1.71, 17.38], [0.3, 4.28, 18.17], [2.55, 0.87, 18.17], [1.43, 2.58, 19.08], [3.76, 0.0, 19.28], [2.96, 3.86, 20.11], [4.91, 1.29, 20.11], [2.4, 1.29, 20.79], [0.45, 3.86, 20.79], [1.25, 0.0, 21.63], [3.94, 2.58, 21.83], [5.06, 0.87, 22.74], [2.81, 4.28, 22.74], [2.64, 1.7, 23.53], [5.23, 3.45, 23.53], [4.11, 5.15, 24.43], [1.43, 2.57, 24.63], [0.24, 1.3, 25.44], [2.62, 3.85, 25.44], [5.17, 3.87, 26.19], [2.7, 1.27, 26.19], [3.94, 2.57, 26.95], [1.6, 5.15, 27.16], [2.89, 3.62, 28.05], [4.98, 1.52, 28.05], [2.76, 3.85, 40.63], [3.93, 2.56, 38.92], [2.77, 3.85, 37.15], [3.93, 2.56, 35.41], [2.77, 3.85, 33.64], [3.93, 2.56, 31.84], [2.74, 3.89, 30.07], [5.27, 3.85, 40.63], [1.42, 2.56, 38.92], [5.28, 3.85, 37.15], [1.42, 2.56, 35.41], [5.27, 3.85, 33.65], [1.42, 2.56, 31.87], [5.28, 3.86, 30.2], [2.59, 1.28, 40.63], [4.1, 5.14, 38.92], [2.59, 1.28, 37.15], [4.11, 5.14, 35.41], [2.59, 1.28, 33.65], [4.11, 5.14, 31.88], [2.59, 1.26, 30.2], [5.1, 1.28, 40.63], [1.6, 5.14, 38.92], [5.1, 1.28, 37.15], [1.6, 5.14, 35.41], [5.1, 1.28, 33.64], [1.6, 5.14, 31.86], [0.11, 1.23, 30.07]], "largest_force_eV_per_A": 0.02}, "notes_on_the_results": {"known_limit": "Against measurements of liquid metals on crystals with a gap, this method's works of separation did worse than predicting no change. They are those of ideal, clean faces, and can be many times the measured ones, above all on diamond, SiC and nitrides. Where our DFT code holds a lanthanide's 4f shell in the core, it uses pslibrary's PAW files with an added f projector. That projector was set by agreement with VASP, so a repeat in VASP isn't wholly independent. "}, "run_times": ["structure search with the learned potential PET-MAD and D3 (76 atoms): 137 s on 16 vCPUs (AMD EPYC).", "r²SCAN+rVV10 potentials and edges of a bulk crystal in our DFT code (12 atoms): 8 s on 16 vCPUs (AMD EPYC).", "HSE06 band edges of a bulk crystal in our DFT code (12 atoms): 42 s on 16 vCPUs (AMD EPYC).", "r²SCAN+rVV10 relaxation of a slab in our DFT code, 2 runs (48 to 76 atoms): 135 to 1,355 s each on 16 vCPUs (AMD EPYC, Intel Xeon).", "r²SCAN+rVV10 single point of a slab in our DFT code, 2 runs (48 to 76 atoms): 80 to 541 s each on 16 vCPUs (AMD EPYC).", "r²SCAN+rVV10 relaxation of a slab in our DFT code (28 atoms): 31 s on 16 vCPUs (Intel Xeon).", "r²SCAN+rVV10 single point of a slab in our DFT code (28 atoms): 35 s on 16 vCPUs (AMD EPYC)."]}